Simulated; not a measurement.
{"subject": "Diffusion of Th along the Σ9 (221)[1-10] symmetric tilt boundary of Ir (fcc)", "series": ["Solutes and the host's own atoms diffusing along the Σ9 (221)[1-10] symmetric tilt boundary of Ir (fcc), in which the moving element changes", "Diffusion of Th along grain boundaries of Ir (fcc), in which the boundary changes", "Diffusion of Th along the Σ9 (221)[1-10] symmetric tilt boundary of metals, in which the host changes"], "method": "Plane-wave PAW r²SCAN, at a cutoff of 570 eV, with no spin–orbit coupling, zero-point energy, tunnelling or entropy. The periodic cell has 152 sites and one defect, 9.8 Å from its images. Its size is fixed, as are the atoms at its second boundary, 12.5 Å away. The perfect crystal's cell has 108 sites, and meshes that are about as dense. A learned potential proposed the defect's forms and the hops between them, some of several atoms at once, within about 4.5 Å of the boundary. An optimiser of ours then relaxed on r²SCAN's forces the forms that might be lowest, and the forms and saddles of the lowest routes, aiming at 0.03 eV/Å, on 4 k-points and with a Gaussian smearing of 0.25 eV. Those runs had no spin. It passed by those of the host's hops that the potential, corrected by the case's DFT results, put about 0.3 eV or more under their route's top. Hops in which atoms pass from site to site in a ring round the cell were left out. Each relaxed hop was traced from end to end, in steps that move no atom by more than about 1 Å, so a short one may have no points but its ends and its top. No frequencies were calculated. Each energy is a single point on 28 k-points, with a search for lower electronic states, extrapolated from a smearing of 0.15 eV. There the program solves a few k-points and interpolates to the rest, and the search's trials take a coarser mesh. The other methods are such single points on r²SCAN's deciding structures, on 28 k-points, scaled to their own volume of Ir: PBEsol (330 eV, lengths × 0.9959) and RPBE (330 eV, lengths × 1.011). Lengths, charges and moments are r²SCAN's. A route is a chain of hops that carries Th on without end, at least partly along the named direction, and its migration barrier is its highest point over that defect's lowest form. A guest and its vacancy or extra atom travel together, within about half the cell's width, so routes on which they part are left out. Each activation energy counts from the lowest state in its own cell, so where the boundary binds the mover it can have a higher one than the crystal and still carry more. An activation energy adds the cost of forming that defect from the lowest state of Th in the same cell, with the host's atoms taken from or given to the perfect crystal.", "known_errors": "In random cases without a gap, a second search, twice as hard and on another potential, changed the easiest direction's value by 0.03 eV on average (2% of the mean value), and by over 0.1 eV in 4 of 32, and the other direction's by 0.02 eV on average (1% of the mean value), and by over 0.1 eV in 3 of 32. In tests, mostly of metals' grain boundaries, a new search in a cell of about twice the area changed the easiest direction's value by 0.15 eV on average (8% of the mean value), and by over 0.1 eV in 7 of 12, and the other direction's by 0.13 eV on average (6% of the mean value), and by over 0.1 eV in 3 of 11. One ordered boundary or interface at 0 K isn't a real one, which is more disordered and has many routes.", "lab_check": "This sort missed its lab check, of activation energies in metals. Differences between guests in one metal were off by 0.41 eV, or 148% of their measured size. Differences between metals' self-diffusion were off by 0.50 eV, or 54% of their measured size. Most guests' measurements are of the triple product, which includes segregation, and were compared with the route's top over the guest in the perfect crystal. The median of three of our higher-energy boundaries stood for a polycrystal. Each was taken in its easiest direction, though a real polycrystal needs the harder ones too.", "clean_boundary": {"method": "r²SCAN", "crystal": "fcc", "sigma": 9, "disorientation_deg": 38.94, "energy_J_m2": 1.286, "excess_volume_A": 0.3, "work_of_separation_J_m2": 4.45, "roomiest_hole_radius_A": 2.12, "roomiest_hole_radius_in_the_bulk_A": 1.92, "repeat_in_coincidence_cells": 1, "found_by": "A search of 1,811 trials on interatomic potentials, ranked by the learned PET-MAD, varied the grains' slide, the boundary's number of atoms and its repeat, at the crystal's composition. r²SCAN relaxed the lowest candidates, and this is the lowest of those that ended soundly, or the simplest that ties with it."}, "in_the_perfect_crystal": [{"defect": "Th on a site", "searched": {"PET-MAD": {"starts": 5, "forms": 1}, "r²SCAN": {"forms": 1}}, "forms": [{"form": "A", "Th": {"neighbours_A": {"Ir": [2.81, 2.81, 2.81, 2.81, 2.81, 2.81, 2.81, 2.81, 2.81, 2.81, 2.81, 2.81]}, "next_atom_beyond_those_A": 3.84, "Voronoi_volume_A3": 15.7, "from_the_nearest_Ir_site_A": 0.0, "Bader_charge_e": 1.69}, "over_the_lowest_form_eV": {"r²SCAN": 0.0}}], "lowest_form_over_the_lowest_state_of_Th_here_eV": {"r²SCAN": 0.0, "PBEsol": 0.0, "RPBE": 0.0}}, {"defect": "Th in place of Ir, with one Ir vacancy", "searched": {"PET-MAD": {"starts": 20, "forms": 4, "paths": 8}, "r²SCAN": {"forms": 2, "paths": 2}}, "forms": [{"form": "A", "Th": {"neighbours_A": {"Ir": [2.68, 2.68, 2.69, 2.69, 2.84, 2.85, 3.01, 3.01, 3.01, 3.01, 3.19, 3.48, 3.48]}, "next_atom_beyond_those_A": 3.87, "Voronoi_volume_A3": 18.1, "from_the_nearest_Ir_site_A": 0.49, "Bader_charge_e": 1.76}, "emptiest_Ir_site_before_it_was_emptied": {"neighbours_A": {"Ir": [2.72, 2.72, 2.72, 2.72, 2.72, 2.72, 2.72, 2.72, 2.72, 2.72, 2.72, 2.72]}, "next_atom_beyond_those_A": 3.84, "Voronoi_volume_A3": 14.2}, "nearest_atom_to_that_site_now_A": 2.23, "Th_to_that_A": 2.23, "over_the_lowest_form_eV": {"r²SCAN": 0.0}}, {"form": "B", "Th": {"neighbours_A": {"Ir": [2.81, 2.81, 2.81, 2.81, 2.81, 2.82, 2.82, 2.82, 2.82, 2.82, 2.83, 2.83]}, "next_atom_beyond_those_A": 3.82, "Voronoi_volume_A3": 15.8, "from_the_nearest_Ir_site_A": 0.03, "Bader_charge_e": 1.68}, "emptiest_Ir_site_before_it_was_emptied": {"neighbours_A": {"Ir": [2.72, 2.72, 2.72, 2.72, 2.72, 2.72, 2.72, 2.72, 2.72, 2.72, 2.72, 2.72]}, "next_atom_beyond_those_A": 3.84, "Voronoi_volume_A3": 14.2}, "nearest_atom_to_that_site_now_A": 2.6, "Th_to_that_A": 4.68, "over_the_lowest_form_eV": {"r²SCAN": 1.18}}], "lowest_form_over_the_lowest_state_of_Th_here_eV": {"r²SCAN": 0.45, "PBEsol": 0.73, "RPBE": 0.51}, "main_hops": [{"hop": 1, "between_forms": ["A", "A"], "atoms_that_move_A": [["Th", 1.74]], "Th_at_the_top": {"neighbours_A": {"Ir": [2.58, 2.58, 2.58, 2.58]}, "next_atom_beyond_those_A": 3.07, "Voronoi_volume_A3": 19.2, "Bader_charge_e": 1.76}, "top_over_its_two_ends_eV": {"r²SCAN": [0.26, 0.26]}, "top_over_the_lowest_form_eV": {"r²SCAN": 0.26}}, {"hop": 2, "between_forms": ["A", "B"], "atoms_that_move_A": [["Ir", 2.57]], "Ir_at_the_top": {"neighbours_A": {"Ir": [2.47, 2.48, 2.52, 2.53, 2.87, 2.9, 2.99, 3.06], "Th": [3.1]}, "next_atom_beyond_those_A": 3.52, "Voronoi_volume_A3": 17.7, "Bader_charge_e": -0.05}, "top_over_its_two_ends_eV": {"r²SCAN": [2.54, 1.36]}, "top_over_the_lowest_form_eV": {"r²SCAN": 2.54}}], "lowest_route_in_any_direction": {"hops_in_a_repeat": 7, "repeat_A": 2.72, "highest_hop": 2, "migration_barrier_eV": {"r²SCAN": 2.54, "PBEsol": 2.65, "RPBE": 2.35}}}, {"defect": "Th as an interstitial, or on a site beside an interstitial Ir atom", "not_calculated": "The learned potential put this defect's forms, and any routes that it found, over 1 eV above another's."}], "at_the_boundary": [{"defect": "Th on a site", "searched": {"PET-MAD": {"starts": 23, "forms": 7}, "r²SCAN": {"forms": 1}}, "forms": [{"form": "A", "Th": {"height_A": 0.61, "neighbours_A": {"Ir": [2.59, 2.72, 2.72, 2.87, 2.88, 2.93, 3.06, 3.06, 3.07, 3.07, 3.24]}, "next_atom_beyond_those_A": 3.37, "Voronoi_volume_A3": 18.1, "from_the_nearest_Ir_site_A": 0.58, "Bader_charge_e": 1.81}, "over_the_lowest_form_eV": {"r²SCAN": 0.0}}], "lowest_form_over_the_lowest_state_of_Th_here_eV": {"r²SCAN": 1.1, "PBEsol": 0.98, "RPBE": 0.98}}, {"defect": "Th in place of Ir, with one Ir vacancy", "searched": {"PET-MAD": {"starts": 176, "forms": 173, "paths": 555}, "r²SCAN": {"forms": 17, "paths": 13, "further_tops_looked_at": 9}}, "forms": [{"form": "A", "Th": {"height_A": 0.18, "neighbours_A": {"Ir": [2.88, 2.88, 2.98, 2.98, 2.98, 2.99, 2.99, 3.0, 3.0, 3.17, 3.17, 3.47, 3.59, 3.59]}, "next_atom_beyond_those_A": 3.9, "Voronoi_volume_A3": 20.5, "from_the_nearest_Ir_site_A": 1.08, "Bader_charge_e": 1.95}, "emptiest_Ir_site_before_it_was_emptied": {"height_A": 0.55, "neighbours_A": {"Ir": [2.56, 2.64, 2.64, 2.65, 2.68, 2.68, 2.7, 2.7, 2.72, 2.72]}, "next_atom_beyond_those_A": 3.73, "Voronoi_volume_A3": 14.9}, "nearest_atom_to_that_site_now_A": 1.62, "Th_to_that_A": 1.62, "over_the_lowest_form_eV": {"r²SCAN": 0.0}}, {"form": "B", "Th": {"height_A": 1.68, "neighbours_A": {"Ir": [2.61, 2.7, 2.78, 2.93, 3.01, 3.06, 3.15, 3.24]}, "next_atom_beyond_those_A": 3.36, "Voronoi_volume_A3": 20.9, "from_the_nearest_Ir_site_A": 1.12, "Bader_charge_e": 1.9}, "emptiest_Ir_site_before_it_was_emptied": {"height_A": 1.72, "neighbours_A": {"Ir": [2.68, 2.68, 2.69, 2.69, 2.72, 2.72, 2.72, 2.76, 2.76, 2.76, 2.76]}, "next_atom_beyond_those_A": 3.37, "Voronoi_volume_A3": 15.1}, "nearest_atom_to_that_site_now_A": 1.75, "Th_to_that_A": 1.75, "over_the_lowest_form_eV": {"r²SCAN": 1.42}}, {"form": "C", "Th": {"height_A": 0.75, "neighbours_A": {"Ir": [2.62, 2.64, 2.81, 2.87, 2.93, 3.07, 3.16, 3.2, 3.25, 3.27]}, "next_atom_beyond_those_A": 3.31, "Voronoi_volume_A3": 20.4, "from_the_nearest_Ir_site_A": 0.76, "Bader_charge_e": 1.86}, "emptiest_Ir_site_before_it_was_emptied": {"height_A": 1.17, "neighbours_A": {"Ir": [2.56, 2.64, 2.64, 2.68, 2.68, 2.68, 2.72, 2.72, 2.76, 2.76]}, "next_atom_beyond_those_A": 3.37, "Voronoi_volume_A3": 15.4}, "nearest_atom_to_that_site_now_A": 2.14, "Th_to_that_A": 2.14, "over_the_lowest_form_eV": {"r²SCAN": 1.52}}, {"form": "D", "Th": {"height_A": 0.58, "neighbours_A": {"Ir": [2.71, 2.71, 2.76, 2.82, 2.89, 3.1, 3.17, 3.21, 3.26, 3.38]}, "next_atom_beyond_those_A": 3.41, "Voronoi_volume_A3": 19.8, "from_the_nearest_Ir_site_A": 0.82, "Bader_charge_e": 1.88}, "emptiest_Ir_site_before_it_was_emptied": {"height_A": 0.55, "neighbours_A": {"Ir": [2.56, 2.64, 2.64, 2.65, 2.68, 2.68, 2.7, 2.7, 2.72, 2.72]}, "next_atom_beyond_those_A": 3.73, "Voronoi_volume_A3": 14.9}, "nearest_atom_to_that_site_now_A": 1.65, "Th_to_that_A": 2.0, "host_atoms_well_off_their_sites": 1, "over_the_lowest_form_eV": {"r²SCAN": 1.7}}, {"form": "E", "Th": {"height_A": 0.67, "neighbours_A": {"Ir": [2.74, 2.76, 2.87, 2.89, 2.95, 3.04, 3.12, 3.16, 3.16, 3.19, 3.2, 3.2, 3.24]}, "next_atom_beyond_those_A": 3.54, "Voronoi_volume_A3": 19.3, "from_the_nearest_Ir_site_A": 0.63, "Bader_charge_e": 1.9}, "emptiest_Ir_site_before_it_was_emptied": {"height_A": 1.17, "neighbours_A": {"Ir": [2.56, 2.64, 2.64, 2.68, 2.68, 2.68, 2.72, 2.72, 2.76, 2.76]}, "next_atom_beyond_those_A": 3.37, "Voronoi_volume_A3": 15.4}, "nearest_atom_to_that_site_now_A": 1.49, "Th_to_that_A": 4.83, "host_atoms_well_off_their_sites": 2, "over_the_lowest_form_eV": {"r²SCAN": 2.28}}, {"form": "F", "Th": {"height_A": 1.09, "neighbours_A": {"Ir": [2.65, 2.67, 2.8, 2.89, 2.93, 3.02, 3.04, 3.13, 3.2, 3.31]}, "next_atom_beyond_those_A": 3.34, "Voronoi_volume_A3": 19.7, "from_the_nearest_Ir_site_A": 0.72, "Bader_charge_e": 1.81}, "emptiest_Ir_site_before_it_was_emptied": {"height_A": 0.55, "neighbours_A": {"Ir": [2.56, 2.64, 2.64, 2.65, 2.68, 2.68, 2.7, 2.7, 2.72, 2.72]}, "next_atom_beyond_those_A": 3.73, "Voronoi_volume_A3": 14.9}, "nearest_atom_to_that_site_now_A": 1.83, "Th_to_that_A": 2.02, "host_atoms_well_off_their_sites": 1, "over_the_lowest_form_eV": {"r²SCAN": 2.56}}, {"form": "G", "Th": {"height_A": 1.5, "neighbours_A": {"Ir": [2.7, 2.74, 2.74, 2.79, 2.81, 2.88, 2.93, 2.98, 2.99, 3.01, 3.11, 3.12]}, "next_atom_beyond_those_A": 3.53, "Voronoi_volume_A3": 17.3, "from_the_nearest_Ir_site_A": 0.3, "Bader_charge_e": 1.75}, "emptiest_Ir_site_before_it_was_emptied": {"height_A": 0.55, "neighbours_A": {"Ir": [2.56, 2.64, 2.64, 2.65, 2.68, 2.68, 2.7, 2.7, 2.72, 2.72]}, "next_atom_beyond_those_A": 3.73, "Voronoi_volume_A3": 14.9}, "nearest_atom_to_that_site_now_A": 1.66, "Th_to_that_A": 4.52, "host_atoms_well_off_their_sites": 1, "over_the_lowest_form_eV": {"r²SCAN": 4.03}}], "lowest_form_over_the_lowest_state_of_Th_here_eV": {"r²SCAN": 0.0, "PBEsol": 0.0, "RPBE": 0.0}, "main_hops": [{"hop": 1, "between_forms": ["C", "E"], "atoms_that_move_A": [["Ir", 1.77], ["Th", 1.71], ["Ir", 1.54]], "Th_at_the_top": {"height_A": 0.71, "neighbours_A": {"Ir": [2.66, 2.68, 2.85, 2.87, 2.93, 3.1, 3.14, 3.16, 3.22, 3.25, 3.28, 3.32]}, "next_atom_beyond_those_A": 3.55, "Voronoi_volume_A3": 20.0, "Bader_charge_e": 1.88}, "top_over_its_two_ends_eV": {"r²SCAN": [1.36, 0.59]}, "top_over_the_lowest_form_eV": {"r²SCAN": 2.88}}, {"hop": 2, "between_forms": ["D", "D"], "atoms_that_move_A": [["Ir", 2.71], ["Ir", 1.45], ["Ir", 1.45]], "Ir_at_the_top": {"height_A": 0.55, "neighbours_A": {"Ir": [2.41, 2.46, 2.47, 2.63, 2.72, 2.89, 3.01, 3.03]}, "next_atom_beyond_those_A": 3.24, "Voronoi_volume_A3": 16.9, "Bader_charge_e": 0.07}, "top_over_its_two_ends_eV": {"r²SCAN": [1.58, 1.58]}, "top_over_the_lowest_form_eV": {"r²SCAN": 3.29}}, {"hop": 3, "between_forms": ["G", "B"], "atoms_that_move_A": [["Ir", 2.71], ["Th", 1.63], ["Ir", 1.15]], "Th_at_the_top": {"height_A": 1.58, "neighbours_A": {"Ir": [2.67, 2.76, 2.79, 2.79, 2.84, 2.87, 2.88, 3.01, 3.04, 3.06, 3.1, 3.25]}, "next_atom_beyond_those_A": 3.48, "Voronoi_volume_A3": 17.5, "Bader_charge_e": 1.75}, "top_over_its_two_ends_eV": {"r²SCAN": [0.36, 2.97]}, "top_over_the_lowest_form_eV": {"r²SCAN": 4.39}}, {"hop": 4, "between_forms": ["F", "G"], "atoms_that_move_A": [["Ir", 2.45], ["Ir", 1.63], ["Ir", 1.21]], "Ir_at_the_top": {"height_A": 0.74, "neighbours_A": {"Ir": [2.49, 2.51, 2.52, 2.55, 2.6, 2.74, 2.77], "Th": [2.81]}, "next_atom_beyond_those_A": 3.19, "Voronoi_volume_A3": 15.2, "Bader_charge_e": -0.16}, "top_over_its_two_ends_eV": {"r²SCAN": [1.97, 0.5]}, "top_over_the_lowest_form_eV": {"r²SCAN": 4.53}}], "lowest_route_along_[1-10]": {"hops_in_a_repeat": 11, "repeat_A": {"[1-10]": 2.72, "[11-4]": 0.0}, "highest_hop": 2, "migration_barrier_eV": {"r²SCAN": 3.29, "PBEsol": 3.45, "RPBE": 3.03}}, "lowest_route_along_[11-4]": {"hops_in_a_repeat": 24, "repeat_A": {"[1-10]": 2.72, "[11-4]": 8.16}, "highest_hop": 4, "migration_barrier_eV": {"r²SCAN": 4.53, "PBEsol": 4.62, "RPBE": 4.15}}}, {"defect": "Th as an interstitial, or on a site beside an interstitial Ir atom", "not_calculated": "The learned potential put this defect's forms, and any routes that it found, over 1 eV above another's."}], "result": {"in the perfect crystal": {"carried_in_r²SCAN_by": "Th in place of Ir, with one Ir vacancy", "activation_energy_eV": {"r²SCAN": 3.0, "PBEsol": 3.38, "RPBE": 2.86}}, "along [1-10]": {"carried_in_r²SCAN_by": "Th in place of Ir, with one Ir vacancy", "activation_energy_eV": {"r²SCAN": 3.29, "PBEsol": 3.45, "RPBE": 3.03}}, "along [11-4]": {"carried_in_r²SCAN_by": "Th in place of Ir, with one Ir vacancy", "activation_energy_eV": {"r²SCAN": 4.53, "PBEsol": 4.62, "RPBE": 4.15}}, "segregation_energy_eV_negative_if_bound": {"r²SCAN": -3.47, "PBEsol": -3.27, "RPBE": -3.1}, "easiest_top_over_the_lowest_state_in_the_perfect_crystal_eV": {"r²SCAN": -0.18, "PBEsol": 0.18, "RPBE": -0.07}, "easiest_direction_less_the_perfect_crystal_eV": {"r²SCAN": 0.29, "PBEsol": 0.07, "RPBE": 0.17}, "agreement": "The methods agree on the sign. In r²SCAN, PBEsol and RPBE the activation energy is higher along the boundary. They span 0.22 eV, or 76% of the largest.", "with_the_segregation_energy_counted": {"about": "That difference plus the segregation energy is the change in the activation energy of the flux of Th, while it's dilute and in equilibrium with the perfect crystal. A strongly bound one soon fills its sites, and then gains less.", "easiest_direction_less_the_perfect_crystal_eV": {"r²SCAN": -3.18, "PBEsol": -3.2, "RPBE": -2.93}, "agreement": "The methods agree on the sign. In r²SCAN, PBEsol and RPBE that flux has a lower activation energy along the boundary. They span 0.27 eV, or 8% of the largest."}, "log10_rates": {"about": "The common logarithm of (kT/h) exp(−E/kT), per second, with that activation energy as E. The prefactor is assumed, and entropies and correlation are left out, so it may be off by a few powers of ten.", "at_100_C": {"easiest direction": {"r²SCAN": -31.5, "PBEsol": -33.7, "RPBE": -28.0, "spread": 5.7}, "perfect crystal": {"r²SCAN": -27.6, "PBEsol": -32.8, "RPBE": -25.7, "spread": 7.1}}, "at_400_C": {"easiest direction": {"r²SCAN": -11.5, "PBEsol": -12.7, "RPBE": -9.5, "spread": 3.2}, "perfect crystal": {"r²SCAN": -9.3, "PBEsol": -12.2, "RPBE": -8.3, "spread": 3.9}}}}, "structures": {"of": "Th in place of Ir, with one Ir vacancy, at the boundary, relaxed in r²SCAN", "cell_A": [[5.4376, 8.1564, 0.0], [-5.4376, 8.1564, 0.0], [0.0, 0.0, 24.9579]], "boundary_at_z_A": 12.48, "symbols": "Ir Ir Ir Ir Ir Ir Ir Ir Ir Ir Ir Ir Ir Ir Ir Ir Ir Ir Ir Ir Ir Ir Ir Ir Ir Ir Ir Ir Ir Ir Ir Ir Ir Ir Ir Ir Ir Ir Ir Ir Ir Ir Ir Ir Ir Ir Ir Ir Ir Ir Ir Ir Ir Ir Ir Ir Ir Ir Ir Ir Ir Ir Ir Ir Ir Ir Ir Ir Ir Ir Ir Ir Ir Ir Ir Ir Ir Ir Ir Ir Ir Ir Ir Ir Ir Ir Ir Ir Ir Ir Ir Ir Ir Ir Ir Ir Ir Ir Ir Ir Ir Ir Ir Ir Ir Ir Ir Ir Ir Ir Ir Ir Ir Ir Ir Ir Ir Ir Ir Ir Ir Ir Ir Ir Ir Ir Ir Ir Ir Ir Ir Ir Ir Ir Ir Ir Ir Ir Ir Ir Ir Ir Ir Ir Ir Ir Ir Ir Ir Ir Th", "lowest_form_A": [[-0.68, 14.33, 0.55], [-2.04, 8.36, 1.16], [-0.68, 10.69, 1.72], [-2.04, 14.77, 23.24], [-0.68, 12.43, 23.79], [-2.04, 10.25, 24.41], [2.04, 6.18, 0.55], [0.68, 0.2, 1.16], [2.04, 2.53, 1.72], [0.68, 6.61, 23.24], [2.04, 4.28, 23.79], [0.68, 2.1, 24.41], [2.04, 14.33, 0.55], [0.68, 8.36, 1.16], [2.04, 10.69, 1.72], [0.68, 14.77, 23.24], [2.04, 12.43, 23.79], [0.68, 10.25, 24.41], [4.76, 14.33, 0.55], [3.4, 8.36, 1.16], [4.76, 10.69, 1.72], [3.4, 14.77, 23.24], [4.76, 12.43, 23.79], [3.4, 10.25, 24.41], [-2.04, 12.92, 2.4], [-0.68, 15.19, 3.05], [-2.04, 9.31, 3.68], [-0.68, 11.58, 4.32], [-2.04, 13.84, 4.97], [-0.68, 16.12, 5.6], [-2.04, 10.22, 6.24], [-0.68, 12.47, 6.89], [-2.04, 14.75, 7.49], [-0.68, 8.88, 8.18], [-2.03, 11.14, 8.83], [-0.68, 13.42, 9.48], [-2.09, 15.67, 10.03], [-0.68, 9.75, 10.76], [-2.03, 12.12, 11.38], [-2.04, 10.12, 13.03], [-2.1, 13.7, 14.22], [-0.68, 11.53, 14.9], [-2.03, 9.27, 15.56], [-0.68, 15.12, 16.08], [-2.04, 12.88, 16.8], [-0.68, 10.63, 17.47], [-2.04, 8.33, 18.08], [-0.68, 14.24, 18.73], [-2.05, 11.99, 19.36], [-0.68, 9.72, 19.99], [-2.04, 15.61, 20.65], [-0.68, 13.36, 21.26], [-2.04, 11.09, 21.9], [-0.68, 8.83, 22.56], [0.68, 4.76, 2.4], [2.04, 7.03, 3.06], [0.68, 1.16, 3.67], [2.04, 3.41, 4.3], [0.68, 5.68, 4.97], [2.04, 7.97, 5.6], [0.68, 2.07, 6.23], [2.04, 4.32, 6.87], [0.68, 6.59, 7.51], [2.05, 0.73, 8.16], [0.69, 2.98, 8.79], [2.07, 5.25, 9.44], [0.68, 7.52, 10.07], [2.05, 1.61, 10.75], [0.67, 3.92, 11.31], [2.02, 6.1, 11.92], [0.69, 2.0, 13.02], [1.98, 7.91, 13.7], [0.67, 5.56, 14.18], [2.02, 3.33, 14.91], [0.66, 1.07, 15.51], [2.05, 6.97, 16.16], [0.68, 4.72, 16.79], [2.03, 2.45, 17.47], [0.67, 0.17, 18.07], [2.04, 6.09, 18.72], [0.68, 3.85, 19.36], [2.04, 1.56, 19.99], [0.68, 7.46, 20.66], [2.04, 5.2, 21.28], [0.68, 2.93, 21.9], [2.04, 0.67, 22.56], [0.68, 12.92, 2.4], [2.04, 15.19, 3.06], [0.68, 9.31, 3.68], [2.04, 11.57, 4.3], [0.68, 13.84, 4.97], [2.04, 16.13, 5.6], [0.68, 10.22, 6.24], [2.03, 12.47, 6.87], [0.68, 14.76, 7.49], [2.03, 8.89, 8.15], [0.67, 11.14, 8.82], [2.01, 13.4, 9.44], [0.73, 15.67, 10.03], [2.03, 9.76, 10.75], [0.67, 12.12, 11.37], [2.06, 14.25, 11.92], [0.68, 10.12, 13.03], [2.09, 16.07, 13.7], [0.73, 13.7, 14.22], [2.05, 11.48, 14.91], [0.67, 9.27, 15.56], [2.02, 15.13, 16.16], [0.68, 12.88, 16.8], [2.05, 10.61, 17.47], [0.68, 8.33, 18.08], [2.03, 14.25, 18.72], [0.69, 11.99, 19.36], [2.04, 9.72, 19.99], [0.68, 15.61, 20.65], [2.04, 13.36, 21.28], [0.68, 11.09, 21.9], [2.04, 8.83, 22.56], [3.4, 12.92, 2.4], [4.76, 15.19, 3.06], [3.4, 9.31, 3.67], [4.76, 11.57, 4.3], [3.4, 13.84, 4.97], [4.76, 16.12, 5.61], [3.4, 10.22, 6.23], [4.76, 12.47, 6.87], [3.4, 14.75, 7.5], [4.76, 8.87, 8.16], [3.39, 11.13, 8.79], [4.76, 13.4, 9.41], [3.4, 15.68, 10.07], [4.76, 9.78, 10.72], [3.4, 12.07, 11.31], [4.76, 14.25, 11.92], [3.39, 10.15, 13.02], [4.76, 16.1, 13.65], [3.4, 13.72, 14.18], [4.76, 11.49, 14.88], [3.42, 9.23, 15.51], [4.76, 15.13, 16.16], [3.4, 12.88, 16.79], [4.76, 10.6, 17.45], [3.41, 8.32, 18.07], [4.76, 14.25, 18.72], [3.4, 12.0, 19.36], [4.76, 9.71, 19.98], [3.4, 15.61, 20.66], [4.76, 13.36, 21.28], [3.4, 11.09, 21.9], [4.76, 8.82, 22.56], [-0.68, 15.67, 12.66]], "top_of_the_easiest_route_A": [[-0.68, 14.33, 0.55], [-2.04, 8.36, 1.16], [-0.68, 10.69, 1.72], [-2.04, 14.77, 23.24], [-0.68, 12.43, 23.79], [-2.04, 10.25, 24.41], [2.04, 6.18, 0.55], [0.68, 0.2, 1.16], [2.04, 2.53, 1.72], [0.68, 6.61, 23.24], [2.04, 4.28, 23.79], [0.68, 2.1, 24.41], [2.04, 14.33, 0.55], [0.68, 8.36, 1.16], [2.04, 10.69, 1.72], [0.68, 14.77, 23.24], [2.04, 12.43, 23.79], [0.68, 10.25, 24.41], [4.76, 14.33, 0.55], [3.4, 8.36, 1.16], [4.76, 10.69, 1.72], [3.4, 14.77, 23.24], [4.76, 12.43, 23.79], [3.4, 10.25, 24.41], [-2.04, 12.92, 2.4], [-0.68, 15.18, 3.05], [-2.03, 9.3, 3.69], [-0.67, 11.57, 4.31], [-2.03, 13.83, 4.98], [-0.68, 16.12, 5.59], [-2.04, 10.21, 6.22], [-0.68, 12.46, 6.89], [-2.03, 14.74, 7.52], [-0.68, 8.87, 8.16], [-2.03, 11.12, 8.85], [-0.64, 13.38, 9.4], [-2.02, 15.62, 10.13], [-0.65, 9.71, 10.75], [-0.47, 14.91, 12.27], [-2.05, 9.91, 13.01], [-2.08, 13.94, 14.29], [-0.7, 11.53, 14.88], [-2.07, 9.23, 15.56], [-0.69, 15.17, 16.17], [-2.05, 12.9, 16.78], [-0.69, 10.61, 17.47], [-2.05, 8.33, 18.1], [-0.69, 14.26, 18.73], [-2.05, 11.99, 19.35], [-0.69, 9.72, 20.0], [-2.04, 15.63, 20.66], [-0.69, 13.36, 21.26], [-2.04, 11.1, 21.91], [-0.68, 8.83, 22.56], [0.68, 4.76, 2.4], [2.04, 7.02, 3.05], [0.68, 1.15, 3.67], [2.04, 3.41, 4.31], [0.69, 5.67, 4.96], [2.05, 7.96, 5.59], [0.69, 2.05, 6.24], [2.05, 4.3, 6.91], [0.69, 6.6, 7.47], [2.05, 0.71, 8.17], [0.7, 2.96, 8.81], [2.05, 5.24, 9.45], [0.68, 7.5, 10.03], [2.04, 1.59, 10.76], [0.64, 3.88, 11.27], [1.81, 6.32, 12.05], [0.67, 1.94, 13.04], [3.11, 8.17, 13.03], [0.63, 5.6, 14.24], [2.05, 3.39, 14.88], [0.64, 1.11, 15.53], [2.01, 7.02, 16.18], [0.69, 4.74, 16.81], [2.03, 2.46, 17.46], [0.67, 0.19, 18.1], [2.04, 6.1, 18.73], [0.67, 3.85, 19.37], [2.03, 1.57, 20.0], [0.67, 7.46, 20.67], [2.03, 5.21, 21.27], [0.68, 2.94, 21.91], [2.04, 0.67, 22.56], [0.68, 12.92, 2.4], [2.04, 15.18, 3.05], [0.68, 9.31, 3.67], [2.04, 11.56, 4.3], [0.68, 13.83, 4.96], [2.04, 16.12, 5.6], [0.69, 10.2, 6.23], [2.04, 12.45, 6.86], [0.7, 14.76, 7.47], [2.05, 8.85, 8.16], [0.68, 11.09, 8.79], [2.04, 13.4, 9.38], [0.7, 15.65, 10.06], [2.06, 9.68, 10.8], [0.82, 11.98, 11.23], [2.02, 14.22, 11.91], [0.72, 10.03, 13.04], [1.94, 16.03, 13.71], [0.68, 13.74, 14.25], [1.97, 11.51, 14.93], [0.68, 9.26, 15.54], [2.01, 15.14, 16.18], [0.64, 12.88, 16.8], [2.03, 10.61, 17.46], [0.67, 8.35, 18.1], [2.02, 14.25, 18.73], [0.68, 12.0, 19.36], [2.03, 9.73, 19.99], [0.67, 15.62, 20.66], [2.03, 13.36, 21.29], [0.68, 11.09, 21.91], [2.04, 8.83, 22.56], [3.4, 12.92, 2.4], [4.76, 15.18, 3.05], [3.4, 9.3, 3.67], [4.76, 11.56, 4.3], [3.4, 13.83, 4.96], [4.77, 16.11, 5.6], [3.41, 10.21, 6.22], [4.77, 12.46, 6.86], [3.41, 14.76, 7.48], [4.77, 8.85, 8.16], [3.41, 11.1, 8.77], [4.79, 13.4, 9.38], [3.4, 15.66, 10.05], [4.79, 9.73, 10.74], [3.42, 12.13, 11.21], [4.72, 14.24, 11.93], [3.44, 10.56, 13.06], [4.77, 16.03, 13.72], [3.37, 13.72, 14.21], [4.81, 11.52, 14.94], [3.38, 9.21, 15.44], [4.75, 15.14, 16.18], [3.39, 12.88, 16.81], [4.74, 10.62, 17.46], [3.39, 8.36, 18.08], [4.76, 14.25, 18.74], [3.39, 12.01, 19.37], [4.75, 9.73, 19.99], [3.39, 15.61, 20.66], [4.75, 13.36, 21.29], [3.4, 11.09, 21.91], [4.76, 8.83, 22.56], [-1.87, 12.35, 11.91]]}, "run_times": ["search for forms and paths on the learned potential PET-MAD, 15 runs (107 to 152 atoms): 2 to 3,549 s each on 8 vCPUs (AMD EPYC, Intel Xeon).", "search for forms and paths on the learned potential PET-MAD, 2 runs (151 to 153 atoms): 5,262 to 6,829 s each on 16 vCPUs (AMD EPYC).", "r²SCAN relaxations of forms, paths and saddles in the DFT code, 36 runs (151 to 152 atoms): 366 to 3,287 s each on 16 vCPUs (AMD EPYC, AMD EPYC 9755, Intel Xeon, Intel Xeon 6975P-C, Intel Xeon Platinum 8488C).", "r²SCAN single point, with a search for lower electronic states, in the DFT code, 12 runs (151 to 152 atoms): 52 to 67 s each on one H100.", "PBEsol stresses of the perfect crystal, for its lattice, in the DFT code (1 atoms): 5 s on 16 vCPUs (AMD EPYC).", "PBEsol single point, with a search for lower electronic states, in the DFT code, 4 runs (151 to 152 atoms): 32 to 38 s each on one H100.", "RPBE stresses of the perfect crystal, for its lattice, in the DFT code (1 atoms): 5 s on 16 vCPUs (AMD EPYC).", "RPBE single point, with a search for lower electronic states, in the DFT code, 4 runs (151 to 152 atoms): 27 to 34 s each on one H100.", "r²SCAN single point, with a search for lower electronic states, in the DFT code, 2 runs (108 to 152 atoms): 49 to 52 s each on one H200.", "PBEsol single point, with a search for lower electronic states, in the DFT code (152 atoms): 20 s on one H200.", "RPBE single point, with a search for lower electronic states, in the DFT code (152 atoms): 25 s on one H200.", "r²SCAN relaxations of forms, paths and saddles in the DFT code, 5 runs (107 to 108 atoms): 714 to 2,849 s each on 8 vCPUs (Intel Xeon).", "r²SCAN single point, with a search for lower electronic states, in the DFT code, 5 runs (107 to 108 atoms): 349 to 756 s each on 16 vCPUs (AMD EPYC, Intel Xeon, Intel Xeon 6975P-C).", "PBEsol single point, with a search for lower electronic states, in the DFT code, 4 runs (107 to 108 atoms): 213 to 287 s each on 8 vCPUs (AMD EPYC, AMD EPYC 9755).", "RPBE single point, with a search for lower electronic states, in the DFT code, 4 runs (107 to 108 atoms): 240 to 926 s each on 8 vCPUs (AMD EPYC, AMD EPYC 9755, Intel Xeon)."]}